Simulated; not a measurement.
{"formula": "Y4Si7", "space_group": "C2/m", "property": "electric field gradients and quadrupole couplings", "method": {"name": "r²SCAN", "program": "dft", "known_error": "In our tests on 74 crystals, 83 quadrupole couplings of various elements lay typically 10% from the measured ones, and within 25% four times in five, though small ones can be far off."}, "notes": ["The gradients are for atoms at rest. Vzz is the tensor's principal value of largest size. A site's number counts its element's sites in the structure's order."], "caution": "Some of these results are doubtful; see the notes after them.", "values": {"sites": {"Y1": {"Vzz_1e21_V_per_m2": -0.76, "asymmetry": 0.4}, "Y2": {"Vzz_1e21_V_per_m2": 0.85, "asymmetry": 0.49}, "Y3": {"Vzz_1e21_V_per_m2": 3.47, "asymmetry": 0.31}, "Si1": {"Vzz_1e21_V_per_m2": -3.02, "asymmetry": 0.71, "Vzz_axis": "along a"}, "Si2": {"Vzz_1e21_V_per_m2": -3.06, "asymmetry": 0.37, "Vzz_axis": "along b"}, "Si3": {"Vzz_1e21_V_per_m2": -2.32, "asymmetry": 0.66, "Vzz_axis": "at 86° to its shortest bond (to Si)"}, "Si4": {"Vzz_1e21_V_per_m2": -2.74, "asymmetry": 0.32, "Vzz_axis": "along a"}, "Si5": {"Vzz_1e21_V_per_m2": -1.89, "asymmetry": 0.81, "Vzz_axis": "at 86° to its shortest bond (to Si)"}}}, "structure": {"cell": {"a": 8.174, "b": 7.944, "c": 13.617, "beta": 91.26}, "sites": [["Y", "4i", 0.1273, 0, 0.1279], ["Y", "4i", 0.3727, 0, 0.8734], ["Y", "8j", 0.1342, 0.2533, 0.372], ["Si", "4i", 0.1157, 0, 0.6814], ["Si", "4i", 0.3614, 0, 0.4652], ["Si", "4i", 0.3831, 0, 0.2933], ["Si", "8j", 0.1212, 0.2389, 0.7875], ["Si", "8j", 0.1236, 0.2511, 0.9588]], "relaxed_in": "r²SCAN", "starting_structure": "a guess, made by putting other elements into another crystal's structure, and relaxing or resizing it with learned potentials"}, "ground_state": {"method": "r²SCAN", "program": "dft", "energy_above_hull_meV_per_atom": 68, "magnetic_order": "none"}, "notes_on_the_results": {"notes": ["By Löwdin's projections, Si1's p orbital along the axis of Vzz holds 1.11 electrons, and the two across it 0.91 each on average; Si2's p orbital along the axis of Vzz holds 1.17 electrons, and the two across it 0.93 each on average; Si4's p orbital along the axis of Vzz holds 1.15 electrons, and the two across it 0.92 each on average. These counts move charge from anions to cations, so they compare only between sites with like neighbours, and to about 0.03 electron. In our tests such counts followed large changes of a gradient, but not always those of about 10%.", "At Y1, Y2 and Y3, a coarser mesh of k-points may change the gradient by up to a quarter, or by 0.04 × 10²¹ V/m² where it is small.", "Where the asymmetry is near 1, Vzz's sign and axis say little.", "The remaining notes are on the crystal's structure and ground state.", "Learned potentials relaxed some other structures of this formula and put them higher, and DFT didn't calculate them, so one may still be lower."]}, "run_times": {"this_property": ["r²SCAN single point with electric field gradients, 2 runs (22 atoms): 16 s (200 k-points) and 28 s (432 k-points) on 16 vCPUs (AMD EPYC).", "r²SCAN single point (22 atoms, 200 k-points): 22 s on 16 vCPUs (AMD EPYC).", "Together these used 18 vCPU-minutes."]}}